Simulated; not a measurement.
{"formula": "Y2AuO4", "space_group": "I4/mmm", "property": "orbital make-up of the electronic states", "method": {"name": "r²SCAN, with Löwdin's projections of the states", "program": "our DFT code", "known_error": "In our tests on 61 crystals, our DFT code and VASP agreed within 0.05 eV on a centre and 1 point on a share nine times in ten, but another choice of orbitals often changes a share by 10 to 60% of itself, and typically moves a centre by 0.1 eV, or by 0.3 for an early metal's d and 0.7 for a metal's p."}, "notes": ["Our DFT code projects the states on free atoms' orbitals, made orthogonal by Löwdin's method, and our own script averages over energy, so counts and shares are approximate.", "A shell's centre is the mean energy of the middle 80% of its filled states, over all its element's atoms, and its marks are the means around their 10% and 90% points. Its count includes its share of the bonds, so a formally empty shell has one too.", "What a shell has below the lowest energy that is counted, as in the 2s bands of N, O and F, is left out, so its count can be short.", "Energies are from the Fermi level, and states are counted down to −12 eV. A shell may have gaps between its marks, so its centre is a mean and needn't be a level. Weight in a distant band can pull a mark far out, and the centre too.", "Densities of states are of both spins, and are converged to about 5%, except beside narrow peaks and in dips. Those at the Fermi level are averaged over about 0.1 eV, so beside a steep edge they take in its tail.", "The rest of the states lies in shells that aren't named, such as most elements' outer s, or in no orbital, as between the atoms. Most metals' empty p shells aren't projected on, so their neighbours' counts and shares take in part of that weight.", "The d shell of Y is wide enough to take in part of the neighbours' states, so its weight in the filled states and at the Fermi level can be too high.", "These states are calculated without spin–orbit coupling, which would split Au 5d."], "values": {"filled_shells": {"Y 4d": {"electrons_per_atom": 1.2, "centre_eV": -4.59, "lower_mark_eV": -6.4, "upper_mark_eV": -3.0}, "Au 5d": {"electrons_per_atom": 9.1, "centre_eV": -4.91, "lower_mark_eV": -7.7, "upper_mark_eV": -1.9}, "O 2p": {"electrons_per_atom": 5.0, "centre_eV": -4.27, "lower_mark_eV": -7.2, "upper_mark_eV": -2.4}}, "states_at_the_fermi_level_per_eV_per_atom": 0.056, "mean_states_per_eV_per_atom_in_ranges_from_the_fermi_level": {"−1.5 to 0 eV": 0.078, "−0.3 to 0 eV": 0.062, "0 to 0.3 eV": 0.054, "0 to 1.5 eV": 0.049}, "shares_at_the_fermi_level_percent": {"Au 5d": 46, "O 2p": 34, "Y 4d": 1, "the rest": 18}, "states_at_the_fermi_level_per_eV_per_atom_of_its_element": {"Y 4d": 0.003, "Au 5d": 0.18, "O 2p": 0.033}}, "structure": {"cell": {"a": 4.054, "c": 11.536}, "sites": [["Y", "4e", 0, 0, 0.3428], ["Au", "2a", 0, 0, 0], ["O", "4c", 0, 0.5, 0], ["O", "4d", 0, 0.5, 0.25]], "relaxed_in": "r²SCAN", "starting_structure": "a guess, made by putting other elements into a known structure and scaling its cell"}, "ground_state": {"method": "r²SCAN", "program": "our DFT code", "energy_above_hull_meV_per_atom": 234, "magnetic_order": "none"}, "notes_on_the_results": {"notes": ["Within 1.5 eV of the Fermi level the density of states, per eV and atom and averaged over about 0.1 eV, is highest (0.13) at −0.95 eV. It stays above half of that from −1.18 to −0.28 eV. Within 1.5 eV of the Fermi level it is lowest (0.043) at +1.20 eV."]}, "run_times": {"this_property": ["Our DFT code, r²SCAN single point with density of states (7 atoms, 9×9×9 k-mesh, 17×17×17 k-mesh for the density of states): 10 s on 16 vCPUs (AMD EPYC)."]}}